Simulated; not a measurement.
{"material": "R-3 MnTiO₃(0001) on P-3m1 BaMg₂Bi₂(0001)", "family": "junctions of semiconductors and insulators", "design": {"substrate": "BaMg2Bi2", "film": "MnTiO3", "fit": 1}, "method": "One abrupt interface between two stoichiometric slabs in vacuum, at 0 K, with the film strained to the substrate. Indices are on the axes of each space group's standard setting. Each crystal was relaxed beforehand in r²SCAN+rVV10 in VASP. The learned potential PET-MAD ranked its faces and endings, and with D3 chose the arrangement, and but for magnetic metals and some other magnets set the film's thinning and inner displacements and each slab's far face, which DFT holds as they are. r²SCAN+rVV10 in our DFT code (PAW, 480 eV, dipole correction) relaxed up to 6 Å on each side of the interface, and the same atoms of each slab alone, for up to three pairs of endings. The values are those of the pair with the highest work of separation less the cost of its two cuts, which is the potential's less what the bare slabs gain in DFT. Band edges are those of the unstrained bulk crystals in HSE06, plus any spin–orbit shift, lined up by the atoms' potentials in each slab's middle, and followed to the interface along any field there. The spin–orbit shifts of BaMg₂Bi₂ are HSE06's own, on that build. They're how far the whole zone's edges move, against the mean potential, when the coupling is turned on.", "check_against_measurements": {"summary": "The valence offsets were compared with published measurements on 103 pairs, whatever face was measured, and the conduction offsets on 40, many of them derived from measured gaps. They were 0.91 and 0.93 eV off (root mean square). Half of the valence offsets were within 0.38 eV, but 19 missed by over 1 eV, and the worst by 3.9 eV. Sorted afterwards, those with a face that is said to be made neutral by a partly filled plane, or with a warning of a field, did no better than predicting no change, and those with a gap of over 6 eV were about 1.2 eV off. The work and the dipole are unchecked. About a fifth of the library was added after this comparison: most of its magnets, ordered alloys and semimetals, every crystal of over 24 atoms, and those with Pr, Nd or a noble gas.", "properties": {"valence offset": {"bar": "missed, with a mean error in a change of 0.92 eV, against a bar of 0.35 and 1.76 for predicting no change", "least_change_taken_as_resolved": "0.95 eV"}, "conduction offset": {"bar": "missed, with a mean error in a change of 0.70 eV, against a bar of 0.35 and 1.42 for predicting no change", "least_change_taken_as_resolved": "0.95 eV"}}}, "known_limit": "Our DFT code often warns that a k-mesh, which is shifted off Γ, lacks the crystal's symmetry. For 107 bulk crystals with that warning, the HSE06 gaps were within 0.1 eV of VASP's. Its effect on the slabs is untested.", "warnings": ["HSE06 can miss a magnet's gap by over 1 eV. It makes those of iron(III)'s and chromium(III)'s oxides too wide, and those of manganese(II)'s compounds too narrow.", "Nothing tests how far the two crystals would react in time, or whether this interface could be grown. Other faces, endings or oxygen contents can give very different values."], "caution": "Some of these results are doubtful; see the notes after them.", "substrate": {"formula": "BaMg2Bi2", "space_group": "P-3m1", "lattice_lengths_A": [4.86, 4.86, 8.248], "face": "(0001)", "cells_in_the_ending": 1, "outer_planes_before_relaxing": "Mg, Bi at 0.9 Å", "on_the_relaxed_bare_face": "each element's outermost atom lies at a depth of 0.0 Å for Mg, 0.6 Å for Bi and 2.9 Å for Ba", "hse06_gap_eV": 0.49, "r2scan_rvv10_gap_without_spin_orbit_coupling_eV": 1.05, "spin_orbit_coupling_included": true, "bare_ionisation_energy_eV": 3.5, "bare_electron_affinity_eV": 3.02}, "film": {"formula": "MnTiO3", "space_group": "R-3", "lattice_lengths_A": [5.113, 5.113, 14.144], "face": "(0001)", "cells_in_the_ending": 1, "outer_planes_before_relaxing": "Mn, O₃ at 0.9 Å, Ti at 1.7 Å, Ti at 2.3 Å", "on_the_relaxed_bare_face": "each element's outermost atom lies at a depth of 0.0 Å for Mn, 0.6 Å for O and 1.6 Å for Ti", "space_group_note": "The group is that without the spins. The cell was relaxed in a magnetic order of lower symmetry.", "note": "The lattice lengths are the unstrained crystal's, and the bare levels the strained film's.", "hse06_gap_eV": 3.33, "r2scan_rvv10_gap_without_spin_orbit_coupling_eV": 1.86, "spin_orbit_coupling_included": false, "bare_ionisation_energy_eV": 4.35, "bare_electron_affinity_eV": 1.02}, "fit": "1 cell of MnTiO₃(0001) on 1 of BaMg₂Bi₂(0001), with [2-1-10] along [11-20], in 20.5 Å² and 55 atoms; the film is strained by −4.9% and −4.9% in the plane and +2.7% along its normal", "values": {"valence_offset_eV": -3.11, "conduction_offset_eV": -0.27, "work_of_separation_J_per_m2": 1.7, "shortest_distance_across_A": 2.26, "interface_dipole_eV": -2.26, "alignment": "staggered (type II), with the lower conduction edge in MnTiO₃ and the higher valence edge in BaMg₂Bi₂"}, "standard_errors": {}, "definitions": {"valence_offset_eV": "The film's valence edge less the substrate's.", "conduction_offset_eV": "The film's conduction edge less the substrate's.", "work_of_separation_J_per_m2": "The energy to part the interface into two relaxed slabs, with the film still strained.", "shortest_distance_across_A": "The shortest distance between an atom of the substrate and one of the film.", "interface_dipole_eV": "How far joining raises the film's levels against the substrate's, from where a common vacuum level puts them."}, "search": ["the learned potential PET-MAD, with D3's dispersion, relaxed 32 placings, and has a work of separation of 1.62 J/m² for this one", "BaMg₂Bi₂ ends, before relaxing and in one cell of its face, in Mg, Bi at 0.9 Å", "MnTiO₃ ends, before relaxing and in one cell of its face, in Mn, O₃ at 0.9 Å, Ti at 1.7 Å, Ti at 2.3 Å", "the potential has no spin, and was given Mg in place of Mn"], "other_endings": [], "bonding": "shortest distance across 2.26 Å (O–Mg, the film's atom first); contacts within 1.17 times their covalent radii and 0.7 Å of both atoms' shortest: O–Mg 14.7 per nm² at 2.26 Å, Mn–Bi 4.9 per nm² at 2.61 Å", "magnetism": ["bulk MnTiO₃ is antiferromagnetic, with 4.4 µB on Mn, which came lowest from 8 collinear starts in VASP's r²SCAN before it was relaxed, though another nearly ties with it; longer and non-collinear orders weren't tried, and the real crystal's may differ", "in our DFT code's spheres, which differ from VASP's, its magnetic atoms nearest the interface have 3.7 µB on Mn, against 3.7 µB on Mn at the bare face; inside the slab they have 3.9 µB on Mn", "MnTiO₃'s cells are counted as magnetic ones, and its slab's moments needn't cancel", "with spins started as in the bulk, the joined cell has 0.0 µB, and its parts 0.0"], "moments_of_the_structures_atoms_bohr_magnetons": [-0.0, 0.0, -0.0, 0.0, -0.0, 0.0, 0.0, -0.0, 0.0, -0.0, -0.0, 0.0, -0.02, -0.01, 0.0, 3.64, 0.04, 0.04, 0.04, 0.05, 0.01, 0.01, 0.01, 0.01, -3.81, 3.85, 0.0, 0.0, 0.0, -0.02, 0.01, -0.01, -0.01, -0.01, -3.88, 3.88, 0.01, 0.01, 0.01, -0.01, 0.02, -0.01, -0.01, -0.01, -3.94, 3.92, 0.0, 0.0, 0.0, -0.02, -0.08, -0.03, -0.03, -0.03, -3.7], "structure": {"cell_A": [[4.86, 0.0, 0.0], [-2.43, 4.209, 0.0], [0.0, 0.0, 56.0]], "symbols": "Mg Bi Ba Bi Mg Mg Bi Ba Bi Mg Mg Bi Ba Bi Mg Mn O O O Ti Ti O O O Mn Mn O O O Ti Ti O O O Mn Mn O O O Ti Ti O O O Mn Mn O O O Ti Ti O O O Mn", "substrate_atoms": 15, "positions_from_the_learned_potential_A": [[2.43, 1.41, 7.1], [-0.0, 2.81, 7.65], [0.0, 0.0, 9.95], [2.43, 1.4, 12.15], [0.0, 2.81, 13.08], [2.43, 1.4, 15.1], [0.0, 2.81, 16.03], [0.0, 0.0, 18.22], [2.43, 1.4, 20.4], [0.0, 2.81, 21.33], [2.43, 1.4, 23.35], [0.0, 2.81, 24.28], [2.43, 4.21, 26.52], [2.43, 1.4, 28.56], [0.01, 2.8, 30.05], [2.44, 1.4, 48.9], [0.64, 1.34, 48.42], [-1.57, 2.98, 48.42], [0.96, 4.08, 48.42], [0.01, 2.8, 47.53], [-2.42, 4.21, 47.05], [-0.69, 1.47, 46.15], [-0.8, 4.08, 46.15], [1.52, 2.87, 46.15], [2.44, 1.4, 45.15], [0.01, 2.81, 44.67], [3.13, 2.72, 43.68], [3.24, 0.15, 43.68], [0.96, 1.34, 43.68], [-2.42, 4.21, 42.82], [2.44, 1.4, 42.26], [1.75, 2.89, 41.41], [4.08, 1.26, 41.41], [1.5, 0.06, 41.41], [0.01, 2.81, 40.4], [-2.42, 4.21, 39.84], [0.7, 4.12, 38.84], [0.81, 1.55, 38.84], [-1.47, 2.75, 38.84], [2.44, 1.4, 37.98], [0.01, 2.81, 37.42], [1.75, 0.09, 36.56], [1.65, 2.66, 36.56], [3.93, 1.46, 36.56], [-2.42, 4.21, 35.62], [2.44, 1.4, 35.13], [0.73, 1.32, 34.09], [-1.63, 2.92, 34.09], [0.94, 4.17, 34.09], [0.01, 2.81, 33.26], [-2.42, 4.21, 32.72], [-0.59, 1.48, 31.81], [-0.83, 3.99, 31.82], [1.46, 2.94, 31.82], [2.44, 1.4, 31.25]], "relaxed_positions_A": [[2.43, 1.41, 7.1], [-0.0, 2.81, 7.65], [0.0, 0.0, 9.95], [2.43, 1.4, 12.15], [0.0, 2.81, 13.08], [2.43, 1.4, 15.1], [0.0, 2.81, 16.03], [0.0, 0.0, 18.22], [2.43, 1.4, 20.4], [0.0, 2.81, 21.33], [2.43, 1.4, 23.35], [0.0, 2.81, 24.28], [2.43, 4.21, 26.45], [2.43, 1.4, 28.51], [0.01, 2.8, 30.06], [2.44, 1.4, 49.1], [0.64, 1.34, 48.62], [-1.57, 2.98, 48.62], [0.96, 4.08, 48.62], [0.01, 2.8, 47.73], [-2.42, 4.21, 47.25], [-0.69, 1.46, 46.35], [-0.8, 4.08, 46.35], [1.52, 2.87, 46.34], [2.44, 1.4, 45.35], [0.01, 2.81, 44.86], [3.13, 2.72, 43.88], [3.24, 0.15, 43.88], [0.96, 1.34, 43.88], [-2.42, 4.21, 43.02], [2.44, 1.4, 42.46], [1.75, 2.89, 41.6], [4.08, 1.25, 41.6], [1.5, 0.06, 41.6], [0.01, 2.8, 40.6], [-2.42, 4.21, 40.03], [0.7, 4.12, 39.03], [0.81, 1.55, 39.03], [-1.47, 2.75, 39.03], [2.44, 1.4, 38.18], [0.01, 2.81, 37.62], [1.75, 0.09, 36.76], [1.65, 2.66, 36.76], [3.93, 1.46, 36.76], [-2.42, 4.21, 35.71], [2.44, 1.4, 35.18], [0.72, 1.34, 34.11], [-1.61, 2.93, 34.11], [0.93, 4.15, 34.11], [0.01, 2.8, 33.21], [-2.42, 4.21, 32.73], [-0.57, 1.48, 31.79], [-0.85, 3.97, 31.79], [1.45, 2.96, 31.79], [2.44, 1.4, 31.12]], "largest_force_eV_per_A": 0.039}, "notes_on_the_results": {"warnings": ["In the slab of MnTiO₃, the elements' potentials have shifted from the bulk's by amounts that differ by 0.65 eV, and their mean places its edges.", "The comparison with measurements had no search of the whole zone, and took every spin–orbit shift from r²SCAN, so it doesn't test how the edges of BaMg₂Bi₂ are found here."]}, "run_times": ["structure search with the learned potential PET-MAD and D3 (55 atoms): 136 s on 16 vCPUs (AMD EPYC).", "r²SCAN+rVV10 potentials and edges of a bulk crystal in our DFT code, 2 runs (5 to 10 atoms): 4 to 14 s each on 16 vCPUs (AMD EPYC).", "HSE06 band edges of a bulk crystal in our DFT code, 2 runs (5 to 10 atoms): 9 to 20 s each on 16 vCPUs (AMD EPYC).", "r²SCAN+rVV10 relaxation of a slab in our DFT code, 3 runs (15 to 55 atoms): 46 to 289 s each on 16 vCPUs (Intel Xeon).", "r²SCAN+rVV10 single point of a slab in our DFT code, 3 runs (15 to 55 atoms): 16 to 199 s each on 16 vCPUs (Intel Xeon).", "HSE06 band edges of BaMg₂Bi₂, at listed points and over the zone, in our DFT code (5 atoms): 14 s on 16 vCPUs (Intel Xeon).", "HSE06 band edges of BaMg₂Bi₂ over the zone, without and with spin–orbit coupling, each started from r²SCAN, in our DFT code (5 atoms): 392 s on 16 vCPUs (Intel Xeon).", "HSE06 band edges of MnTiO₃, at listed points and over the zone, in our DFT code (10 atoms): 72 s on 16 vCPUs (Intel Xeon)."]}